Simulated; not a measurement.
{"material": "amorphous Ge₄₀Si₁₄Se₂₄.₄Te₂₁.₆", "family": "chalcogenide glasses", "design": {"Ge": 40, "As": 0, "Sb": 0, "Si": 14, "Ga": 0, "chalcogens": {"Se": 53, "Te": 47}}, "nominal_atomic_percent": {"Ge": 40, "Si": 14, "Se": 24.38, "Te": 21.62}, "method": "One small cell of this glass, which a learned potential quenched from the melt. r²SCAN-D3 in the DFT code relaxed the atoms without spin, in a cell whose volume the potential had set, and HSE06 was run on the result. A gap lies between a cell's highest filled and lowest empty levels at Γ. The gap without tail states leaves about four orbitals per hundred atoms out of each band. The formation energy is from the elements' crystals, with no correction. The quench is many orders of magnitude faster than any real melt's, and the glass has no hydrogen or pores, so a deposited film may be denser or lighter. This composition may crystallise or unmix when it is really melted. In tests r²SCAN-D3 lowered the potential's resting cells by 20 to 75 meV/atom, so the potential's structures are approximate.", "check_against_measurements": "None of these values has been checked against measurements.", "atoms_in_the_cell": {"Ge": 31, "Se": 19, "Si": 11, "Te": 17}, "shows_crystalline_order": false, "formation_energy_ev_per_atom": -0.019, "r2scan_gap_ev": 0.581, "r2scan_gap_without_tail_states_ev": 1.286, "hse06_gap_ev": 0.789, "hse06_gap_without_tail_states_ev": 1.627, "relaxation": {"converged": true, "steps": 14, "energy_change_ev": -3.119, "largest_force_left_ev_per_angstrom": 0.052}, "structure_from_the_learned_potential": {"cubic_cell_side_angstrom": 13.152, "positions_angstrom": {"Ge": [[8.239, 12.461, 5.632], [11.428, 3.423, 9.017], [6.798, 5.565, 11.657], [11.188, 0.082, 5.349], [4.925, 11.692, 1.419], [5.866, 4.578, 2.354], [3.637, 5.694, 2.675], [1.628, 3.963, 7.502], [7.443, 6.472, 4.873], [2.992, 10.655, 8.208], [8.769, 9.516, 2.498], [5.71, 0.582, 2.552], [10.727, 4.771, 12.519], [4.042, 5.482, 8.759], [5.673, 11.95, 5.68], [2.025, 3.765, 2.235], [6.86, 12.881, 9.259], [11.882, 11.995, 7.444], [6.781, 8.428, 1.584], [9.643, 5.901, 1.303], [7.841, 7.368, 10.072], [6.995, 2.983, 11.358], [0.501, 12.071, 10.912], [0.849, 9.528, 2.778], [0.204, 0.869, 12.654], [2.241, 1.237, 3.109], [11.898, 2.91, 2.487], [10.193, 9.895, 12.463], [0.792, 5.546, 10.568], [10.097, 1.497, 9.972], [7.206, 6.082, 0.932]], "Se": [[11.682, 10.599, 10.501], [11.781, 11.31, 3.863], [6.317, 13.072, 11.602], [4.418, 0.703, 4.557], [3.312, 6.284, 4.982], [11.969, 9.593, 7.172], [9.903, 4.25, 2.976], [0.308, 4.575, 3.857], [6.699, 9.324, 12.453], [1.784, 6.333, 8.197], [0.652, 1.035, 5.056], [10.452, 12.145, 0.359], [0.646, 3.129, 9.597], [3.901, 3.321, 7.785], [5.464, 2.546, 1.133], [8.508, 11.209, 8.73], [8.158, 0.267, 3.108], [4.807, 12.557, 7.899], [11.587, 7.565, 4.218]], "Si": [[6.805, 11.474, 0.017], [5.209, 7.523, 5.409], [10.607, 7.971, 2.161], [0.204, 3.186, 5.671], [11.033, 9.591, 5.137], [8.602, 11.735, 1.555], [3.036, 12.192, 0.069], [4.724, 9.786, 4.886], [10.458, 12.25, 9.363], [4.85, 9.55, 2.524], [5.575, 6.961, 7.643]], "Te": [[12.373, 8.607, 0.487], [6.684, 3.925, 4.698], [2.477, 10.402, 11.54], [8.448, 9.701, 5.142], [7.902, 5.987, 7.636], [2.359, 10.285, 5.474], [9.455, 2.401, 12.448], [11.088, 5.892, 10.12], [5.646, 8.816, 9.246], [1.091, 12.763, 8.414], [1.078, 12.218, 1.68], [0.011, 4.073, 0.243], [7.805, 2.167, 8.748], [4.153, 5.486, 11.366], [2.769, 1.285, 12.143], [3.038, 8.085, 1.454], [10.97, 3.483, 6.427]]}}, "structure_relaxed_by_dft": {"cubic_cell_side_angstrom": 13.152, "positions_angstrom": {"Ge": [[8.244, 12.207, 6.044], [11.182, 3.885, 9.064], [6.818, 5.71, 11.583], [11.288, 0.166, 5.178], [4.848, 11.587, 1.327], [5.931, 4.408, 2.391], [3.713, 5.538, 2.767], [1.678, 3.924, 7.637], [7.558, 6.437, 4.713], [2.529, 10.403, 7.998], [8.706, 9.466, 2.469], [5.661, 0.415, 2.609], [11.034, 5.078, 12.422], [4.254, 5.382, 8.832], [5.658, 11.671, 5.837], [2.131, 3.688, 2.458], [6.571, 0.046, 9.264], [11.681, 12.069, 7.397], [6.687, 8.272, 1.691], [9.609, 5.844, 1.207], [7.784, 7.965, 10.693], [7.103, 3.163, 11.364], [0.358, 11.932, 10.935], [0.84, 9.704, 2.532], [0.191, 0.892, 12.412], [2.554, 1.304, 3.19], [12.048, 2.995, 2.346], [10.283, 9.998, 12.613], [0.903, 5.77, 10.554], [10.234, 1.682, 9.822], [7.168, 5.946, 0.891]], "Se": [[11.477, 10.443, 10.478], [11.682, 11.231, 3.809], [6.817, 0.024, 11.765], [4.867, 0.627, 4.852], [3.369, 6.205, 5.009], [11.831, 9.632, 7.219], [9.83, 3.939, 2.605], [0.356, 4.637, 3.876], [6.361, 9.132, 12.498], [1.995, 6.3, 8.166], [0.904, 1.108, 5.148], [10.506, 12.253, 0.423], [0.452, 3.346, 9.663], [3.877, 3.133, 7.922], [5.254, 2.382, 1.247], [8.285, 11.375, 8.569], [8.052, 0.128, 2.987], [4.42, 12.091, 7.856], [11.499, 7.454, 4.308]], "Si": [[6.784, 11.378, 13.105], [5.296, 7.372, 5.468], [10.509, 7.839, 2.258], [0.287, 3.251, 5.714], [11.046, 9.531, 5.137], [8.577, 11.659, 1.454], [2.909, 12.063, 13.124], [4.6, 9.61, 4.904], [10.292, 12.28, 9.397], [4.75, 9.455, 2.541], [5.845, 6.907, 7.697]], "Te": [[12.331, 8.537, 0.621], [6.692, 3.901, 4.755], [2.306, 10.192, 11.491], [8.458, 9.615, 5.126], [8.227, 6.24, 7.364], [2.162, 10.168, 5.279], [9.67, 2.67, 12.275], [11.419, 6.691, 10.257], [5.645, 8.826, 9.217], [0.924, 12.665, 8.419], [0.867, 12.412, 1.457], [0.238, 4.329, 0.36], [7.942, 2.633, 8.724], [4.173, 5.434, 11.453], [2.823, 1.046, 11.82], [2.959, 8.008, 1.429], [11.053, 3.454, 6.388]]}}, "run_times": ["a learned potential's quench at 0.5 K/ps in LAMMPS, 4 melts to a run, 4 runs (398 to 402 atoms): 4,725 to 7,957 s each on 4 vCPUs (AMD EPYC).", "a learned potential's quench of 6 small cells in LAMMPS (78 atoms): 178 s on 4 vCPUs (AMD EPYC).", "r²SCAN-D3 relaxation, 6 runs (78 to 80 atoms): 106 to 438 s each on 16 vCPUs (AMD EPYC, Intel Xeon).", "r²SCAN-D3 single point, 6 runs (78 to 80 atoms): 7 to 20 s each on 16 vCPUs (AMD EPYC, Intel Xeon).", "HSE06 single point, 6 runs (78 to 80 atoms): 25 to 78 s each on 16 vCPUs (AMD EPYC, Intel Xeon)."]}